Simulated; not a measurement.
{"property": "segregation of a dopant, solute or vacancy to a planar fault", "host": "IrAl", "host_structure": "B2", "fault": "antiphase boundary on (1 1 0), with a shift of 1/2[1 -1 1]", "guest": "Zr on a site of Al", "series": ["Guests on sites of Al at the antiphase boundary on (1 1 0), with a shift of 1/2[1 -1 1] in B2 IrAl"], "definition": "A segregation energy is that of the cell with the guest at a site, less that with it at the reference, 11.7 Å from the fault's middle. A negative one means that the fault binds the guest. As the clean fault relaxed, its two sides moved 0.7 Å sideways from the ideal structure's.", "method": "r²SCAN, with plane waves and PAW, in a fixed periodic cell of 132 sites, in which the faults lie 23 Å apart and the guest 8.5 Å from its images. The learned potential PET-MAD, which knows no charge, relaxed 15 starts, with the guest or its neighbours pushed off each site. r²SCAN relaxed every atom, from each ideal site, keeping each start's symmetry. The plane waves faded out smoothly about a cutoff of 570 eV, with Gaussian smearing of 0.2 eV, and energies are taken to zero width. It was relaxed on 3×3×1 k-points, and its energy is on 9×8×2. The DFT code's search for lower electronic states ran on each final structure, on the coarser mesh, and included magnetic ones. PBEsol and RPBE repeated the main sites as single points on r²SCAN's structures, at 330 and 330 eV. The structures were scaled by 0.999 for PBEsol and 1.013 for RPBE, which brings the pure host to that functional's own volume. There is no spin–orbit coupling, and no vibration or temperature. Neighbours are listed out to 3.16 Å, or to 1.22 times the nearest one's distance if that is more.", "known_errors": "These segregation energies haven't been checked against measurements. Wider or longer cells, or denser k-meshes, moved the energies of ten substitutional solutes in nonmagnetic elemental metals by 0.005 eV (5%) on average, and at most by 0.02. Larger cells weren't tried in compounds. A search with three times the starts and no symmetry changed one of 13 cases drawn at random, none of them an interstitial, by over 0.01 eV. That was Ni in TiN, by 0.06, which can leave its site in several directions. A metal's expansion is an estimate, corrected by the finer mesh's stress and a guessed stiffness, and can differ by 0.05 Å from its relaxed structure's.", "segregation_energy_on_the_site_nearest_the_fault's_middle_eV": {"r2SCAN": -0.738, "PBEsol": -0.619, "RPBE": -0.584}, "agreement": "The methods agree on the sign. They span 0.154, or 24% of their mean size.", "sites": [{"height_ang": 1.06, "segregation_energy_eV": {"r2SCAN": -0.738, "PBEsol": -0.619, "RPBE": -0.584}, "r2SCAN": {"without_the_guest": {"neighbours_ang": "1 Ir at 2.554, 2 Ir at 2.563, 2 Ir at 2.625, 2 Ir at 2.670, 2 Al at 2.826, 1 Al at 2.950, 2 Al at 2.994, 1 Al at 3.061", "bader_charge_e": 2.23}, "neighbours_ang": "1 Ir at 2.621, 2 Ir at 2.631, 2 Ir at 2.704, 2 Ir at 2.755, 2 Al at 2.891, 1 Al at 3.016, 2 Al at 3.023, 1 Al at 3.090", "move_off_the_site_ang": 0.04, "bader_charge_e": 1.75, "segregation_on_the_coarser_mesh_eV": -0.765}}, {"height_ang": 3.19, "segregation_energy_eV": {"r2SCAN": -0.416, "PBEsol": -0.365, "RPBE": -0.344}, "r2SCAN": {"without_the_guest": {"neighbours_ang": "2 Ir at 2.535, 2 Ir at 2.590, 2 Ir at 2.597, 2 Ir at 2.641, 1 Al at 2.950, 2 Al at 2.994, 1 Al at 2.999, 1 Al at 3.018, 1 Al at 3.061", "bader_charge_e": 2.32}, "neighbours_ang": "2 Ir at 2.633, 4 Ir at 2.661, 2 Ir at 2.724, 1 Al at 2.989, 2 Al at 3.018, 1 Al at 3.033, 1 Al at 3.063, 1 Al at 3.069", "move_off_the_site_ang": 0.02, "bader_charge_e": 1.78, "segregation_on_the_coarser_mesh_eV": -0.449}}, {"height_ang": 5.33, "segregation_energy_eV": {"r2SCAN": -0.139}, "r2SCAN": {"without_the_guest": {"neighbours_ang": "2 Ir at 2.547, 4 Ir at 2.593, 2 Ir at 2.616, 3 Al at 2.993, 1 Al at 2.999, 1 Al at 3.005, 1 Al at 3.018", "bader_charge_e": 2.33}, "neighbours_ang": "2 Ir at 2.630, 4 Ir at 2.659, 2 Ir at 2.692, 2 Al at 3.019, 1 Al at 3.026, 1 Al at 3.036, 1 Al at 3.042, 1 Al at 3.053", "move_off_the_site_ang": 0.0, "bader_charge_e": 1.78, "segregation_on_the_coarser_mesh_eV": -0.158}}, {"height_ang": 9.57, "segregation_energy_eV": {"r2SCAN": -0.01}, "r2SCAN": {"without_the_guest": {"neighbours_ang": "2 Ir at 2.579, 6 Ir at 2.593, 4 Al at 2.994, 2 Al at 3.000", "bader_charge_e": 2.33}, "neighbours_ang": "6 Ir at 2.658, 2 Ir at 2.671, 2 Al at 3.020, 2 Al at 3.031, 2 Al at 3.037", "move_off_the_site_ang": 0.0, "bader_charge_e": 1.78, "segregation_on_the_coarser_mesh_eV": -0.009}}, {"height_ang": 11.69, "role": "the reference", "stands_at_eV": 0.0, "r2SCAN": {"without_the_guest": {"neighbours_ang": "4 Ir at 2.588, 4 Ir at 2.593, 4 Al at 2.993, 2 Al at 2.998", "bader_charge_e": 2.33}, "neighbours_ang": "4 Ir at 2.659, 4 Ir at 2.665, 2 Al at 3.020, 2 Al at 3.031, 2 Al at 3.036", "move_off_the_site_ang": 0.0, "bader_charge_e": 1.78}}], "relaxation_volume_at_the_reference_from_the_cell's_pressure_r2SCAN_ang3": 10.0, "clean_fault_r2SCAN": {"energy_mJ_per_m2": 576, "expansion_along_the_normal_ang": 0.19, "volume_for_each_site_ang3": 13.52}, "perfect_crystal_r2SCAN": {"space_group": "Pm-3m (221)", "unstrained_cell_to_which_the_indices_refer": {"a_ang": 2.994, "b_ang": 2.994, "c_ang": 2.994, "alpha": 90.0, "beta": 90.0, "gamma": 90.0}, "bulk_modulus_at_fixed_shape_and_sites_GPa": 250}, "structures_r2SCAN": {"about": "The atoms are those nearest the guest, in Å from it, with z along the fault's normal.", "cell_ang": [[0.0, 8.467, 0.0], [-8.981, 0.0, 0.0], [-1.497, 0.723, 23.471]], "at_a_height_of_1.06_ang": ["Zr 0.000 0.000 0.000", "Ir -0.001 1.163 -2.349", "Ir -1.556 -2.117 0.137", "Ir 1.558 -2.117 0.133", "Ir 1.546 2.215 0.125", "Ir -1.543 2.216 0.124", "Ir -1.522 -0.055 2.295", "Ir 1.525 -0.054 2.295", "Al 1.550 -0.964 -2.242", "Al -1.552 -0.965 -2.242", "Al 0.001 2.077 2.187", "Al -3.022 0.018 0.043", "Al 3.024 0.018 0.043", "Al 0.002 -2.187 2.183", "Ir -0.001 -3.069 -2.266", "Ir 2.975 1.150 -2.255", "Ir -2.975 1.150 -2.255", "Al 0.002 -4.214 0.041", "Al 1.499 3.318 -2.183", "Al -1.500 3.318 -2.183", "Al -3.000 2.063 2.197", "Al 3.003 2.064 2.197", "Al 3.005 -2.179 2.204", "Al -3.003 -2.179 2.205", "Al 0.001 -0.074 4.331", "Ir -0.001 -0.857 -4.406", "Al 1.516 1.267 -4.340", "Al -1.517 1.267 -4.341"], "at_the_reference": ["Zr 0.000 0.000 0.000", "Ir 1.538 -2.169 0.001", "Ir 1.538 2.170 -0.001", "Ir -1.538 -2.170 0.001", "Ir -1.538 2.169 -0.001", "Ir 1.535 -0.004 2.177", "Ir -1.535 0.004 -2.177", "Ir -1.537 -0.004 2.177", "Ir 1.537 0.004 -2.177", "Al 3.020 0.000 0.000", "Al -3.020 0.000 0.000", "Al 0.001 -2.134 -2.152", "Al -0.001 2.134 2.152", "Al -0.001 -2.141 2.152", "Al 0.001 2.141 -2.152", "Al 0.000 4.234 0.000", "Al 3.001 2.119 2.140", "Al -3.001 -2.119 -2.140", "Al 3.003 -2.119 -2.140", "Al -3.003 2.119 2.140", "Al 3.001 -2.126 2.140", "Al -3.001 2.126 -2.140", "Al 3.003 2.126 -2.140", "Al -3.003 -2.126 2.140", "Al -0.002 -0.009 4.272", "Al 0.002 0.009 -4.272"]}, "run_times": ["r²SCAN relaxation of the perfect crystal, in the DFT code (2 atoms): 17 s on 8 vCPUs (AMD EPYC).", "a search of a boundary's structures on the learned potential PET-MAD (22 atoms): 32 s on 16 vCPUs (AMD EPYC).", "r²SCAN relaxation of a fault, with single points of it and of the perfect crystal, in the DFT code (22 atoms): 722 s on 16 vCPUs (AMD EPYC).", "a search of a guest's sites and forms on the learned potential PET-MAD (132 atoms): 50 s on 16 vCPUs (AMD EPYC).", "r²SCAN runs of the wide cell without a guest, in the DFT code, 2 runs (132 atoms): 344 to 1,190 s each on 16 vCPUs (Intel Xeon, Intel Xeon 6975P-C).", "r²SCAN relaxation and single point of a guest at one site, in the DFT code, 4 runs (132 atoms): 1,460 to 2,376 s each on 32 vCPUs (AMD EPYC 9755, Intel Xeon).", "r²SCAN relaxation and single point of a guest at one site, in the DFT code (132 atoms): 2,754 s on 16 vCPUs (Intel Xeon).", "PBEsol search for the perfect crystal's volume, in the DFT code (2 atoms): 5 s on 8 vCPUs (AMD EPYC).", "PBEsol single points on r²SCAN's structures, in the DFT code, 3 runs (132 atoms): 687 to 708 s each on 16 vCPUs (AMD EPYC 9755).", "RPBE search for the perfect crystal's volume, in the DFT code (2 atoms): 6 s on 8 vCPUs (AMD EPYC).", "RPBE single points on r²SCAN's structures, in the DFT code, 3 runs (132 atoms): 523 to 1,111 s each on 16 vCPUs (AMD EPYC 9755, Intel Xeon 6975P-C)."]}